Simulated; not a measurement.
{"material": "amorphous As₃₃Ga₁₃S₄₁.₆Se₁₂.₄", "family": "chalcogenide glasses", "design": {"Ge": 0, "As": 33, "Sb": 0, "Si": 0, "Ga": 13, "chalcogens": {"S": 77, "Se": 23}}, "nominal_atomic_percent": {"As": 33, "Ga": 13, "S": 41.58, "Se": 12.42}, "method": "One small cell of this glass, which a learned potential quenched from the melt. r²SCAN-D3 in the DFT code relaxed the atoms without spin, in a cell whose volume the potential had set, and HSE06 was run on the result. A gap lies between a cell's highest filled and lowest empty levels at Γ. The gap without tail states leaves about four orbitals per hundred atoms out of each band. The formation energy is from the elements' crystals, with no correction. The quench is many orders of magnitude faster than any real melt's, and the glass has no hydrogen or pores, so a deposited film may be denser or lighter. This composition may crystallise or unmix when it is really melted. In tests r²SCAN-D3 lowered the potential's resting cells by 20 to 75 meV/atom, so the potential's structures are approximate.", "check_against_measurements": "None of these values has been checked against measurements.", "atoms_in_the_cell": {"As": 27, "Ga": 11, "S": 34, "Se": 10}, "shows_crystalline_order": false, "formation_energy_ev_per_atom": -0.235, "r2scan_gap_ev": 0.354, "r2scan_gap_without_tail_states_ev": 1.62, "hse06_gap_ev": 0.567, "hse06_gap_without_tail_states_ev": 2.084, "relaxation": {"converged": true, "steps": 20, "energy_change_ev": -2.568, "largest_force_left_ev_per_angstrom": 0.052}, "structure_from_the_learned_potential": {"cubic_cell_side_angstrom": 12.902, "positions_angstrom": {"As": [[3.891, 6.939, 8.387], [1.97, 3.193, 8.792], [4.612, 0.676, 12.524], [10.037, 5.883, 5.582], [7.749, 3.1, 7.713], [7.663, 11.633, 6.058], [2.58, 10.107, 0.585], [9.228, 0.839, 12.289], [10.955, 11.166, 6.261], [7.027, 5.779, 7.631], [0.819, 9.318, 11.839], [9.503, 11.878, 4.373], [10.788, 11.853, 0.008], [3.827, 10.799, 10.016], [0.389, 6.868, 9.571], [5.734, 3.346, 4.902], [7.185, 11.661, 10.405], [5.054, 0.084, 10.092], [12.725, 4.753, 10.962], [6.538, 5.433, 10.074], [10.821, 6.258, 8.16], [10.266, 1.301, 4.697], [11.096, 0.706, 7.034], [5.306, 1.719, 2.925], [0.131, 11.267, 10.265], [2.609, 6.61, 1.754], [2.851, 0.702, 6.893]], "Ga": [[5.655, 11.062, 3.25], [11.837, 4.951, 2.877], [7.848, 4.73, 2.662], [2.492, 9.78, 3.867], [4.487, 4.277, 0.772], [8.996, 7.509, 1.844], [12.193, 8.376, 1.967], [10.125, 7.115, 11.491], [11.663, 1.755, 1.639], [1.698, 10.496, 7.038], [5.48, 7.901, 1.906]], "S": [[3.89, 10.542, 7.8], [5.999, 2.005, 6.717], [0.245, 6.779, 3.259], [10.492, 4.908, 10.984], [3.644, 11.685, 3.991], [12.9, 9.942, 8.497], [4.279, 5.382, 9.982], [12.154, 7.567, 12.688], [1.37, 8.876, 5.546], [7.141, 6.926, 3.189], [5.905, 9.98, 1.278], [10.843, 11.009, 10.804], [4.646, 6.588, 0.209], [6.48, 3.282, 1.398], [3.725, 7.761, 3.438], [6.88, 0.187, 3.07], [7.521, 12.246, 12.592], [12.654, 3.26, 9.25], [2.138, 7.894, 10.76], [7.946, 3.633, 4.629], [10.249, 9.096, 2.769], [3.066, 4.581, 2.514], [11.485, 7.438, 6.328], [1.999, 2.789, 6.57], [12.439, 0.428, 12.812], [9.104, 10.44, 7.348], [12.853, 3.636, 1.383], [9.374, 1.786, 1.414], [9.846, 5.354, 1.661], [0.89, 10.226, 2.164], [11.424, 4.223, 5.02], [5.009, 5.799, 6.719], [1.092, 12.488, 6.085], [12.168, 0.79, 3.663]], "Se": [[9.113, 0.96, 8.293], [2.532, 12.461, 0.047], [9.795, 8.055, 9.299], [6.737, 9.749, 4.95], [8.229, 7.978, 12.585], [6.97, 3.064, 9.976], [1.703, 6.105, 7.75], [3.511, 2.769, 12.091], [5.853, 9.651, 10.688], [2.164, 0.799, 9.237]]}}, "structure_relaxed_by_dft": {"cubic_cell_side_angstrom": 12.902, "positions_angstrom": {"As": [[4.026, 7.104, 8.238], [2.379, 3.542, 8.622], [4.585, 0.876, 12.589], [10.15, 5.881, 5.561], [7.776, 3.285, 7.915], [7.222, 11.604, 6.239], [2.759, 10.611, 1.082], [9.352, 0.645, 12.06], [10.543, 11.24, 6.266], [7.373, 6.131, 7.527], [1.066, 9.472, 11.854], [8.966, 11.834, 4.455], [10.549, 11.516, 12.857], [3.971, 10.882, 10.153], [0.58, 6.887, 9.636], [5.499, 3.571, 5.174], [7.405, 11.503, 10.025], [4.946, 0.289, 10.144], [0.442, 4.786, 11.101], [6.745, 5.917, 10.003], [11.152, 6.11, 7.812], [9.932, 1.194, 4.597], [10.788, 0.831, 6.949], [5.118, 1.784, 3.197], [12.823, 11.139, 10.203], [2.177, 6.4, 1.749], [3.033, 0.692, 6.871]], "Ga": [[5.637, 11.029, 3.181], [11.738, 4.536, 2.846], [7.671, 4.77, 2.937], [2.343, 9.645, 3.903], [4.449, 4.382, 0.892], [9.048, 7.384, 1.827], [12.243, 8.404, 1.9], [10.3, 6.924, 11.303], [11.519, 1.312, 1.668], [1.693, 10.584, 7.204], [5.392, 7.791, 1.794]], "S": [[3.875, 10.696, 7.933], [5.659, 2.714, 7.273], [0.232, 6.567, 3.007], [11.134, 4.844, 11.507], [3.363, 11.583, 3.234], [12.828, 9.83, 8.434], [4.542, 5.54, 9.731], [12.329, 8.054, 12.515], [1.72, 8.844, 5.804], [7.131, 7.0, 3.135], [5.878, 9.913, 1.232], [10.694, 10.639, 10.76], [4.957, 6.414, 0.083], [6.282, 3.249, 1.792], [3.489, 7.708, 3.197], [6.664, 0.202, 3.168], [7.487, 12.167, 12.121], [0.248, 3.34, 9.343], [2.279, 7.969, 10.729], [7.701, 3.813, 4.966], [10.331, 8.856, 2.895], [2.917, 4.495, 2.568], [11.647, 7.468, 6.114], [2.198, 2.833, 6.485], [12.33, 12.875, 12.853], [8.783, 10.375, 7.389], [12.783, 3.152, 1.504], [9.258, 1.493, 1.209], [9.658, 5.104, 1.848], [0.711, 10.252, 2.313], [11.492, 4.131, 5.043], [5.449, 6.418, 6.536], [1.134, 12.595, 6.343], [11.791, 0.296, 3.682]], "Se": [[8.686, 0.971, 8.075], [2.386, 12.71, 12.823], [9.687, 7.556, 9.063], [6.114, 9.775, 5.125], [8.512, 7.854, 12.471], [7.404, 3.595, 10.263], [1.813, 6.012, 7.721], [3.682, 2.984, 11.977], [6.022, 9.602, 10.445], [2.71, 0.865, 9.312]]}}, "run_times": ["a learned potential's quench at 0.5 K/ps in LAMMPS, 4 melts to a run, 4 runs (399 to 401 atoms): 7,964 to 8,283 s each on 4 vCPUs (AMD EPYC).", "a learned potential's quench of 6 small cells in LAMMPS (79 atoms): 338 s on 4 vCPUs (AMD EPYC).", "r²SCAN-D3 relaxation, 6 runs (79 to 82 atoms): 131 to 479 s each on 16 vCPUs (AMD EPYC, Intel Xeon).", "r²SCAN-D3 single point, 6 runs (79 to 82 atoms): 9 to 12 s each on 16 vCPUs (AMD EPYC).", "HSE06 single point, 6 runs (79 to 82 atoms): 23 to 124 s each on 16 vCPUs (AMD EPYC, Intel Xeon)."]}